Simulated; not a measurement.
{"series": "A film of a polar (Pca2₁) fluorite-type crystal (001), 8 cation planes thick, at the polar bulk's lattice, between Ru(0001) electrodes, polarised upwards, with one O moved from the film's outermost layer into the electrode at the top face", "what_changes": "the film", "about": "These values are gathered from the members' own records, and the series may have further members that aren't given here. A pair of members is compared in the methods that have both. The methods disagree on it if two put it in opposite orders, each by more than any stated margin, and it's otherwise too close to tell if one is within that margin. Signs are counted likewise. A percentage is null where the mean size is within the margin. Agreement between methods doesn't show that they're right.", "quantities": [{"quantity": "the energy to make the defect, in eV", "methods_and_checks": ["Each is a shorted, periodic stack at 0 K, relaxed in r²SCAN+rVV10 in VASP from one domain, with interfaces that the learned potential PET-MAD proposed. The other methods are single points on that structure. The electrodes are strained onto the film, by amounts and in cells that can differ between members. An alloy is one ordered arrangement. A stack with an electrode of pure Fe, Co or Ni has collinear spin, and any other has no spin, even if it's magnetic. A defect can trade electrons with the electrodes, and a charged one is then a sheet of charge, which can cost more than a dilute one would. Against measurements of which electrode takes more oxygen from Hf₀.₅Zr₀.₅O₂, three of four pairs are in the right order, which just misses our mark. TiN rightly comes before RuO₂, Mo and Pt, but W wrongly comes after Pt, by 0.3 eV (9%). Faces of nearly the same energy can have very different barriers, and the search can miss a lower one. Between HfO₂, Hf₀.₅Zr₀.₅O₂ and ZrO₂ on one electrode, beyond the usual shift between those films, 30% of the barriers differed by over 0.25 eV (14% of their mean), and the worst by 2.5 eV, which can reverse the change on switching. So such a difference may come from the face that was found, and not from the film or electrode."], "members": [{"member": "HfO₂", "note": "There is one in 79 Å², and the emptied site is 17.9 Å above the bottom cation plane and the atom is 20.7 Å above the bottom cation plane. Its cell has 79 Å², with an electrode strained by up to 6%. It has doubts on a distorted electrode.", "r²SCAN+rVV10": 4.38, "PBEsol": 4.17, "LDA": 4.1, "RPBE": 4.17}, {"member": "Hf₀.₅Zr₀.₅O₂", "note": "There is one in 79 Å², and the emptied site is 17.9 Å above the bottom cation plane and the atom is 21.2 Å above the bottom cation plane. Its cell has 79 Å², with an electrode strained by up to 6%. It has doubts on a distorted electrode.", "r²SCAN+rVV10": 3.67, "PBEsol": 3.38, "LDA": 3.27, "RPBE": 3.64}, {"member": "ZrO₂", "note": "There is one in 80 Å², and the emptied site is 18.1 Å above the bottom cation plane and the atom is 20.8 Å above the bottom cation plane. Its cell has 80 Å², with an electrode strained by up to 5%. It has doubts on a distorted electrode.", "r²SCAN+rVV10": 4.19, "PBEsol": 3.99, "LDA": 3.94, "RPBE": 3.97}], "agreement": {"margin": 0.05, "all methods": {"on_each_member's_sign": {"agree": 3, "disagree": 0}, "on_each_pair's_order": {"agree": 3, "disagree": 0}}, "PBEsol against r²SCAN+rVV10": {"on_each_member's_sign": {"agree": 3, "disagree": 0}, "on_each_pair's_order": {"agree": 3, "disagree": 0}, "mean_difference": -0.233, "mean_absolute_difference_as_percent_of_the_mean_size": 5.7, "mean_absolute_difference_in_changes_between_members_as_percent_of_their_mean_size": 12.7}, "LDA against r²SCAN+rVV10": {"on_each_member's_sign": {"agree": 3, "disagree": 0}, "on_each_pair's_order": {"agree": 3, "disagree": 0}, "mean_difference": -0.31, "mean_absolute_difference_as_percent_of_the_mean_size": 7.6, "mean_absolute_difference_in_changes_between_members_as_percent_of_their_mean_size": 21.1}, "RPBE against r²SCAN+rVV10": {"on_each_member's_sign": {"agree": 3, "disagree": 0}, "on_each_pair's_order": {"agree": 3, "disagree": 0}, "mean_difference": -0.153, "mean_absolute_difference_as_percent_of_the_mean_size": 3.8, "mean_absolute_difference_in_changes_between_members_as_percent_of_their_mean_size": 26.8}}}]}